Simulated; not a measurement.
{"material": "amorphous Al₄₅Ta₃₇Si₁₈ oxide", "family": "silicate, aluminate and oxynitride glasses", "design": {"Al": 45, "Mg": 0, "Sr": 0, "La": 0, "Y": 0, "Sc": 0, "Ta": 37, "Ti": 0, "nitrogen": 0}, "nominal_atomic_percent": {"Al": 15.2, "Ta": 12.5, "Si": 6.08, "O": 66.22}, "method": "One small cell of this glass, which a learned potential quenched from the melt. r²SCAN in the DFT code relaxed the atoms without spin, in a cell whose volume the potential had set, and HSE06 was run on the result. A gap lies between a cell's highest filled and lowest empty levels at Γ, so tail and defect states count. The formation energy is from the elements' crystals and O₂ and N₂ molecules, with no correction. The quench is many orders of magnitude faster than any real melt's, and the glass has no hydrogen or pores, so a deposited film may be denser or lighter. This composition may crystallise or unmix when it is really melted.", "check_against_measurements": "None of these values has been checked against measurements.", "atoms_in_the_cell": {"Al": 12, "O": 53, "Si": 5, "Ta": 10}, "shows_crystalline_order": false, "formation_energy_ev_per_atom": -3.009, "r2scan_gap_ev": 3.946, "hse06_gap_ev": 5.107, "relaxation": {"converged": true, "steps": 9, "energy_change_ev": -0.241, "largest_force_left_ev_per_angstrom": 0.033}, "structure_from_the_learned_potential": {"cubic_cell_side_angstrom": 10.424, "positions_angstrom": {"Al": [[2.368, 6.687, 5.165], [9.878, 10.226, 9.061], [1.681, 8.301, 2.527], [7.851, 8.111, 10.383], [8.334, 0.012, 5.305], [4.817, 4.634, 6.067], [6.789, 5.241, 3.671], [1.406, 0.321, 0.745], [1.759, 5.45, 2.23], [8.326, 2.551, 7.927], [1.727, 4.341, 6.213], [2.574, 0.382, 8.444]], "O": [[9.99, 0.846, 5.358], [1.085, 0.47, 9.446], [7.152, 8.649, 1.533], [5.06, 7.673, 0.193], [6.584, 2.357, 8.133], [2.805, 4.08, 2.414], [7.15, 1.217, 4.949], [3.735, 1.677, 8.477], [2.187, 6.303, 0.743], [8.613, 3.593, 1.261], [10.423, 5.428, 1.988], [4.679, 2.898, 5.682], [8.389, 6.984, 6.896], [4.855, 4.523, 7.836], [9.082, 1.106, 8.383], [3.497, 4.016, 10.161], [0.121, 5.97, 8.914], [10.133, 8.043, 2.313], [0.398, 8.352, 5.829], [5.405, 2.653, 0.343], [2.795, 6.746, 8.833], [8.906, 3.049, 6.345], [2.09, 0.171, 6.77], [3.18, 5.148, 5.548], [6.888, 3.511, 3.26], [8.683, 9.58, 3.842], [5.705, 5.984, 2.453], [3.314, 9.396, 9.155], [8.987, 9.49, 0.055], [7.991, 9.506, 6.671], [0.986, 6.0, 6.193], [1.716, 9.673, 3.672], [7.855, 1.203, 2.12], [7.168, 8.105, 8.833], [3.575, 8.153, 2.112], [5.57, 8.455, 3.935], [1.92, 4.001, 7.883], [4.63, 1.834, 2.942], [2.676, 1.445, 1.055], [1.75, 9.014, 0.861], [8.636, 3.96, 8.981], [0.771, 3.984, 0.009], [0.031, 0.477, 1.796], [0.948, 3.119, 5.305], [5.794, 8.164, 6.562], [1.841, 6.727, 3.478], [3.346, 8.08, 5.493], [6.047, 5.387, 5.191], [8.657, 6.553, 0.614], [8.256, 6.198, 3.31], [10.306, 8.665, 8.324], [4.667, 10.365, 5.353], [9.366, 2.742, 3.673]], "Si": [[9.335, 6.622, 2.222], [8.142, 2.758, 2.592], [4.834, 8.712, 5.374], [7.272, 8.2, 7.243], [9.881, 2.563, 5.192]], "Ta": [[10.198, 7.101, 7.353], [5.001, 2.954, 8.87], [9.468, 4.69, 10.419], [5.441, 7.757, 2.148], [5.357, 1.559, 4.657], [2.067, 5.044, 9.404], [3.202, 7.95, 10.312], [3.817, 2.802, 1.456], [8.86, 10.008, 2.042], [1.081, 9.979, 5.374]]}}, "structure_relaxed_by_dft": {"cubic_cell_side_angstrom": 10.424, "positions_angstrom": {"Al": [[2.426, 6.618, 5.128], [9.883, 10.258, 9.037], [1.68, 8.315, 2.541], [7.885, 8.135, 10.381], [8.282, 0.02, 5.271], [4.842, 4.599, 6.117], [6.782, 5.288, 3.688], [1.419, 0.291, 0.746], [1.754, 5.436, 2.199], [8.314, 2.575, 7.917], [1.714, 4.348, 6.219], [2.582, 0.345, 8.431]], "O": [[9.936, 0.878, 5.359], [1.094, 0.477, 9.45], [7.177, 8.683, 1.524], [5.077, 7.617, 0.202], [6.579, 2.36, 8.164], [2.806, 4.059, 2.393], [7.095, 1.228, 4.9], [3.737, 1.647, 8.451], [2.216, 6.283, 0.726], [8.631, 3.612, 1.215], [10.412, 5.446, 2.006], [4.74, 2.837, 5.759], [8.439, 6.964, 6.903], [4.812, 4.496, 7.883], [9.103, 1.123, 8.306], [3.468, 3.942, 10.193], [0.111, 5.996, 8.897], [10.148, 8.072, 2.334], [0.32, 8.398, 5.778], [5.395, 2.646, 0.378], [2.843, 6.73, 8.839], [8.83, 3.085, 6.309], [2.051, 0.123, 6.756], [3.199, 5.064, 5.529], [6.883, 3.599, 3.167], [8.663, 9.633, 3.799], [5.636, 6.039, 2.504], [3.345, 9.395, 9.203], [9.005, 9.528, 0.025], [7.927, 9.495, 6.622], [1.019, 6.041, 6.172], [1.772, 9.68, 3.711], [7.845, 1.258, 2.079], [7.213, 8.092, 8.828], [3.589, 8.187, 2.082], [5.563, 8.492, 3.951], [1.909, 4.022, 7.881], [4.608, 1.792, 3.027], [2.72, 1.4, 1.056], [1.734, 8.986, 0.858], [8.659, 3.987, 8.967], [0.769, 4.021, 0.003], [0.034, 0.488, 1.794], [0.903, 3.153, 5.298], [5.812, 8.021, 6.569], [1.882, 6.717, 3.453], [3.39, 7.984, 5.512], [6.059, 5.367, 5.227], [8.676, 6.594, 0.611], [8.223, 6.259, 3.286], [10.301, 8.702, 8.276], [4.66, 10.285, 5.539], [9.337, 2.777, 3.65]], "Si": [[9.346, 6.659, 2.234], [8.134, 2.818, 2.55], [4.852, 8.643, 5.416], [7.287, 8.164, 7.234], [9.829, 2.602, 5.179]], "Ta": [[10.23, 7.116, 7.365], [4.992, 2.918, 8.9], [9.478, 4.741, 10.394], [5.455, 7.798, 2.154], [5.285, 1.454, 4.748], [2.131, 5.027, 9.418], [3.238, 7.926, 10.329], [3.84, 2.753, 1.513], [8.829, 10.069, 2.006], [1.012, 10.004, 5.357]]}}, "run_times": ["a learned potential's quench at 7 K/ps in LAMMPS, 4 melts to a run, 4 runs (397 to 402 atoms): 3,960 to 4,560 s each on 4 vCPUs (AMD EPYC).", "a learned potential's quench of 6 small cells in LAMMPS (80 atoms): 295 s on 4 vCPUs (AMD EPYC).", "r²SCAN relaxation, 6 runs (80 atoms): 47 to 100 s each on 16 vCPUs (Intel Xeon).", "r²SCAN single point, 6 runs (80 atoms): 7 to 29 s each on 16 vCPUs (Intel Xeon).", "HSE06 single point, 6 runs (80 atoms): 16 to 50 s each on 16 vCPUs (Intel Xeon)."]}